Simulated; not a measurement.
{"material": "amorphous Sr₄₉Si₄₁Y₁₀ oxide", "family": "silicate, aluminate and oxynitride glasses", "design": {"Al": 0, "Mg": 0, "Sr": 49, "La": 0, "Y": 10, "Sc": 0, "Ta": 0, "Ti": 0, "nitrogen": 0}, "nominal_atomic_percent": {"Sr": 19.92, "Si": 16.67, "Y": 4.07, "O": 59.35}, "method": "One small cell of this glass, which a learned potential quenched from the melt. r²SCAN in the DFT code relaxed the atoms without spin, in a cell whose volume the potential had set, and HSE06 was run on the result. A gap lies between a cell's highest filled and lowest empty levels at Γ, so tail and defect states count. The formation energy is from the elements' crystals and O₂ and N₂ molecules, with no correction. The quench is many orders of magnitude faster than any real melt's, and the glass has no hydrogen or pores, so a deposited film may be denser or lighter. This composition may crystallise or unmix when it is really melted.", "check_against_measurements": "None of these values has been checked against measurements.", "atoms_in_the_cell": {"O": 48, "Si": 13, "Sr": 16, "Y": 4}, "shows_crystalline_order": false, "formation_energy_ev_per_atom": -3.244, "r2scan_gap_ev": 4.515, "hse06_gap_ev": 5.515, "relaxation": {"converged": true, "steps": 7, "energy_change_ev": -0.094, "largest_force_left_ev_per_angstrom": 0.038}, "structure_from_the_learned_potential": {"cubic_cell_side_angstrom": 10.747, "positions_angstrom": {"O": [[10.342, 10.741, 5.498], [1.036, 0.403, 7.571], [5.076, 6.112, 5.611], [3.855, 10.452, 7.557], [0.087, 8.885, 0.542], [8.216, 8.79, 4.256], [7.493, 6.62, 9.965], [3.467, 5.402, 8.711], [4.815, 1.333, 0.152], [4.44, 1.175, 3.289], [5.377, 1.868, 5.767], [6.557, 0.044, 4.078], [7.671, 0.604, 9.232], [2.859, 9.003, 2.8], [7.344, 5.141, 1.383], [8.504, 7.449, 1.627], [0.329, 3.211, 8.074], [1.512, 1.639, 4.487], [5.79, 8.602, 5.202], [9.638, 2.369, 4.594], [8.164, 2.519, 0.344], [8.543, 3.842, 7.782], [5.199, 9.196, 9.567], [7.12, 7.119, 6.927], [10.177, 9.197, 7.746], [8.274, 5.256, 4.352], [4.396, 4.988, 3.39], [5.157, 4.609, 10.525], [5.756, 3.777, 8.228], [2.769, 4.67, 5.531], [7.431, 10.243, 6.569], [5.934, 7.482, 1.291], [2.77, 2.841, 1.055], [3.503, 2.793, 9.178], [9.845, 4.877, 9.721], [2.624, 8.527, 9.112], [1.481, 8.867, 6.045], [2.88, 6.999, 4.408], [6.708, 2.671, 3.627], [2.194, 0.763, 10.456], [10.541, 5.725, 7.225], [2.219, 6.496, 1.847], [0.426, 7.752, 3.323], [8.086, 10.581, 1.007], [10.589, 4.123, 1.972], [4.436, 7.936, 7.335], [10.032, 0.855, 10.133], [10.565, 0.463, 2.889]], "Si": [[8.462, 0.956, 10.62], [0.456, 9.918, 6.673], [10.685, 1.167, 4.356], [7.149, 9.664, 5.11], [3.347, 1.889, 10.582], [3.754, 5.622, 4.705], [4.006, 9.138, 8.473], [2.039, 7.608, 3.042], [5.666, 7.442, 6.403], [5.742, 1.49, 4.236], [4.45, 4.212, 9.114], [10.048, 4.483, 8.12], [7.304, 6.717, 0.812]], "Sr": [[6.822, 4.085, 6.002], [5.629, 1.156, 8.162], [3.538, 9.856, 5.162], [5.237, 3.34, 1.803], [2.051, 6.678, 7.249], [2.267, 2.478, 6.819], [2.206, 0.468, 2.263], [3.896, 6.866, 0.064], [0.351, 2.921, 10.634], [1.882, 3.957, 3.128], [7.812, 8.768, 8.663], [5.718, 10.073, 1.216], [10.626, 6.401, 0.902], [9.316, 1.365, 7.46], [9.637, 7.038, 5.392], [6.622, 6.71, 3.516]], "Y": [[8.702, 3.679, 2.976], [7.519, 4.36, 9.818], [9.562, 9.324, 2.245], [0.825, 9.974, 9.62]]}}, "structure_relaxed_by_dft": {"cubic_cell_side_angstrom": 10.747, "positions_angstrom": {"O": [[10.318, 10.709, 5.471], [1.061, 0.398, 7.511], [5.052, 6.104, 5.597], [3.847, 10.426, 7.583], [0.075, 8.9, 0.515], [8.191, 8.772, 4.309], [7.495, 6.621, 9.991], [3.453, 5.372, 8.714], [4.82, 1.345, 0.173], [4.47, 1.234, 3.257], [5.332, 1.846, 5.777], [6.543, 0.043, 4.112], [7.637, 0.598, 9.24], [2.84, 9.019, 2.852], [7.364, 5.14, 1.408], [8.491, 7.475, 1.645], [0.332, 3.228, 8.057], [1.568, 1.557, 4.523], [5.75, 8.601, 5.238], [9.733, 2.388, 4.578], [8.2, 2.538, 0.305], [8.548, 3.854, 7.769], [5.19, 9.155, 9.574], [7.053, 7.078, 6.967], [10.151, 9.247, 7.775], [8.294, 5.273, 4.363], [4.359, 4.968, 3.38], [5.168, 4.588, 10.518], [5.757, 3.774, 8.213], [2.765, 4.632, 5.535], [7.393, 10.231, 6.609], [5.932, 7.475, 1.308], [2.78, 2.867, 1.045], [3.52, 2.779, 9.167], [9.869, 4.899, 9.698], [2.61, 8.519, 9.137], [1.41, 8.813, 6.056], [2.819, 6.951, 4.396], [6.726, 2.682, 3.688], [2.211, 0.771, 10.462], [10.531, 5.735, 7.187], [2.216, 6.543, 1.809], [0.416, 7.762, 3.291], [8.114, 10.622, 1.009], [10.586, 4.165, 1.991], [4.383, 7.903, 7.348], [10.027, 0.859, 10.082], [10.626, 0.468, 2.872]], "Si": [[8.466, 0.97, 10.59], [0.421, 9.91, 6.669], [10.729, 1.142, 4.351], [7.124, 9.662, 5.143], [3.357, 1.908, 10.585], [3.729, 5.604, 4.699], [3.992, 9.112, 8.492], [2.029, 7.616, 3.024], [5.621, 7.428, 6.421], [5.737, 1.499, 4.25], [4.464, 4.204, 9.108], [10.055, 4.497, 8.1], [7.304, 6.71, 0.839]], "Sr": [[6.822, 4.107, 5.998], [5.625, 1.132, 8.135], [3.471, 9.861, 5.213], [5.289, 3.342, 1.811], [2.05, 6.651, 7.242], [2.278, 2.475, 6.827], [2.263, 0.488, 2.273], [3.931, 6.855, 0.039], [0.323, 2.936, 10.646], [1.878, 3.938, 3.119], [7.822, 8.759, 8.648], [5.758, 10.076, 1.16], [10.614, 6.415, 0.891], [9.336, 1.37, 7.458], [9.714, 7.052, 5.321], [6.643, 6.764, 3.551]], "Y": [[8.728, 3.694, 2.984], [7.525, 4.373, 9.8], [9.597, 9.343, 2.228], [0.834, 9.995, 9.608]]}}, "run_times": ["a learned potential's quench at 7 K/ps in LAMMPS, 4 melts to a run, 4 runs (401 atoms): 2,297 to 4,951 s each on 4 vCPUs (AMD EPYC, Intel Xeon).", "a learned potential's quench of 6 small cells in LAMMPS (81 atoms): 337 s on 4 vCPUs (AMD EPYC).", "r²SCAN relaxation, 6 runs (79 to 81 atoms): 30 to 69 s each on 16 vCPUs (AMD EPYC, Intel Xeon).", "r²SCAN single point, 6 runs (79 to 81 atoms): 7 to 24 s each on 16 vCPUs (AMD EPYC, Intel Xeon).", "HSE06 single point, 6 runs (79 to 81 atoms): 25 to 35 s each on 16 vCPUs (Intel Xeon)."]}